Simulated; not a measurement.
{"material": "Pm-3m NiAl(110) on F-43m ScNiSb(110)", "family": "metals on semiconductors and insulators", "design": {"substrate": "ScNiSb", "film": "NiAl", "fit": 1}, "method": "One abrupt interface between two stoichiometric slabs in vacuum, at 0 K, with the film strained to the substrate. Indices are on the axes of each space group's standard setting. Each crystal was relaxed beforehand in r²SCAN+rVV10 in VASP. The learned potential PET-MAD ranked its faces and endings, and with D3 chose the arrangement, and but for magnetic metals and some other magnets set the film's thinning and inner displacements and each slab's far face, which DFT holds as they are. r²SCAN+rVV10 in our DFT code (PAW, 480 eV, dipole correction) relaxed up to 6 Å on each side of the interface, and the same atoms of each slab alone, for up to three pairs of endings. The values are those of the pair with the highest work of separation less the cost of its two cuts, which is the potential's less what the bare slabs gain in DFT. Band edges are those of the unstrained bulk crystals in HSE06, plus any spin–orbit shift from r²SCAN in VASP, lined up by the atoms' potentials in each slab's middle, and followed to the interface along any field there.", "check_against_measurements": {"summary": "The barriers were compared with published measurements on 249 pairs, whatever face was measured and with a pair's two barriers related by its measured gap, and were 0.45 eV off for electrons and 0.53 for holes (root mean square), with the largest misses on wide gaps. Their differences between two substrates under one metal beat predicting none, though for electrons only narrowly without the gaps of over 5 eV, but those between two metals on one substrate didn't: they were 0.44 eV off against 0.38, though 70% of those measured at 0.2 eV or more had the right sign. The works were compared with those of 62 pairs, mostly from liquid drops on ceramics or glass and then raised by 28% (the median by which the solid metals' calculated surface energies exceed their liquids' measured surface tensions), and were 0.76 J/m² too high on average, most of all on nitrides, SiC and diamond, and their differences were worse than predicting none (1.04 against 0.54 J/m²). The dipole is unchecked. Where two metals' barriers were calculated to differ by 0.65 eV or more, the measured difference was typically a third of that, so a ranking of metals is the calculation's, and may not hold in real contacts. The 25 electron barriers that were calculated at 0.6 eV or less, with 1.5 eV or more for holes, were 0.5 eV too low on average. About a fifth of the library was added after this comparison: most of its magnets, ordered alloys and semimetals, every crystal of over 24 atoms, and those with Pr, Nd or a noble gas. Eleven electron barriers with those metals, seven of them Cr's, were then 0.77 eV off, or 0.43 without Cr on BN, which was 2.2 eV too low. Three more were stopped unfinished.", "properties": {"electron barrier": {"bar": "missed, with an error in a change of substrate of 0.63 eV, against a bar of 0.40 and 1.31 for predicting no change", "least_change_taken_as_resolved": "0.65 eV"}, "hole barrier": {"bar": "missed, with an error in a change of substrate of 0.80 eV, against a bar of 0.40 and 1.71 for predicting no change", "least_change_taken_as_resolved": "0.8 eV"}}, "failed": {"a barrier's change between two metals on one substrate": "an error of 0.44 eV, against a bar of 0.40 and 0.38 for predicting no change", "work of separation": "an error in a change of 1.04 J/m², against a bar of 0.45 and 0.54 for predicting no change"}}, "known_limit": "Against measurements of liquid metals on crystals with a gap, this method's works of separation did worse than predicting no change. They are those of ideal, clean faces, and can be many times the measured ones, above all on diamond, SiC and nitrides. Our DFT code often warns that a k-mesh, which is shifted off Γ, lacks the crystal's symmetry. For 107 bulk crystals with that warning, the HSE06 gaps were within 0.1 eV of VASP's. Its effect on the slabs is untested.", "warnings": ["Nothing tests how far the two crystals would react in time, or whether this interface could be grown. Other faces, endings or oxygen contents can give very different values."], "substrate": {"formula": "ScNiSb", "space_group": "F-43m", "lattice_lengths_A": [6.066, 6.066, 6.066], "face": "(110)", "cells_in_the_ending": 1, "outer_planes_before_relaxing": "ScNiSb, ScNiSb at 2.1 Å", "on_the_relaxed_bare_face": "each element's outermost atom lies at a depth of 0.0 Å for Sb, 0.2 Å for Sc and 0.3 Å for Ni", "hse06_gap_eV": 0.36, "r2scan_rvv10_gap_without_spin_orbit_coupling_eV": 0.35, "spin_orbit_coupling_included": true, "bare_ionisation_energy_eV": 4.02, "bare_electron_affinity_eV": 3.66}, "film": {"formula": "NiAl", "space_group": "Pm-3m", "lattice_lengths_A": [2.857, 2.857, 2.857], "face": "(110)", "cells_in_the_ending": 1, "outer_planes_before_relaxing": "NiAl, NiAl at 2.0 Å", "on_the_relaxed_bare_face": "each element's outermost atom lies at a depth of 0.0 Å for Al and 0.2 Å for Ni", "note": "The lattice lengths are the unstrained crystal's, and the bare levels the strained film's.", "bare_work_function_eV": 4.89}, "fit": "9 cells of NiAl(110) on 4 of ScNiSb(110), with [2-21] along [1-10], in 104.1 Å² and 240 atoms; the film is strained by +0.1% and +0.1% in the plane and +0.1% along its normal", "values": {"electron_barrier_eV": 0.2, "hole_barrier_eV": 0.16, "work_of_separation_J_per_m2": 2.28, "shortest_distance_across_A": 2.44, "interface_dipole_eV": 1.03}, "standard_errors": {}, "definitions": {"electron_barrier_eV": "The substrate's conduction edge less the Fermi level.", "hole_barrier_eV": "The Fermi level less the substrate's valence edge.", "work_of_separation_J_per_m2": "The energy to part the interface into two relaxed slabs, with the film still strained.", "shortest_distance_across_A": "The shortest distance between an atom of the substrate and one of the film.", "interface_dipole_eV": "How far joining raises the film's levels against the substrate's, from where a common vacuum level puts them."}, "search": ["the learned potential PET-MAD, with D3's dispersion, relaxed 32 placings, and has a work of separation of 2.37 J/m² for this one", "ScNiSb ends, before relaxing and in one cell of its face, in ScNiSb, ScNiSb at 2.1 Å", "NiAl ends, before relaxing and in one cell of its face, in NiAl, NiAl at 2.0 Å"], "other_endings": [], "bonding": "shortest distance across 2.44 Å (Al–Ni, the film's atom first); contacts within 1.17 times their covalent radii and 0.7 Å of both atoms' shortest: Al–Ni 3.8 per nm² at 2.44–2.55 Å, Ni–Sc 6.7 per nm² at 2.48–3.38 Å, Ni–Sb 5.8 per nm² at 2.54–3.03 Å, Ni–Ni 3.8 per nm² at 2.56–2.67 Å, Al–Sb 3.8 per nm² at 2.67–2.97 Å, Al–Sc 6.7 per nm² at 2.67–3.16 Å", "structure": {"cell_A": [[8.578, 0.0, 0.0], [0.0, 12.131, 0.0], [0.0, 0.0, 48.0]], "symbols": "Sc Ni Sb Sc Ni Sb Sc Ni Sb Sc Ni Sb Sc Ni Sb Sc Ni Sb Sc Ni Sb Sc Ni Sb Sc Ni Sb Sc Ni Sb Sc Ni Sb Sc Ni Sb Sc Ni Sb Sc Ni Sb Sc Ni Sb Sc Ni Sb Sc Ni Sb Sc Ni Sb Sc Ni Sb Sc Ni Sb Sc Ni Sb Sc Ni Sb Sc Ni Sb Sc Ni Sb Sc Ni Sb Sc Ni Sb Sc Ni Sb Sc Ni Sb Sc Ni Sb Sc Ni Sb Sc Ni Sb Sc Ni Sb Sc Ni Sb Sc Ni Sb Sc Ni Sb Sc Ni Sb Sc Ni Sb Sc Ni Sb Sc Ni Sb Sc Ni Sb Sc Ni Sb Sc Ni Sb Sc Ni Sb Sc Ni Sb Ni Al Ni Al Ni Al Ni Al Ni Al Ni Al Ni Al Ni Al Ni Al Ni Al Ni Al Ni Al Ni Al Ni Al Ni Al Ni Al Ni Al Ni Al Ni Al Ni Al Ni Al Ni Al Ni Al Ni Al Ni Al Ni Al Ni Al Ni Al Ni Al Ni Al Ni Al Ni Al Ni Al Ni Al Ni Al Ni Al Ni Al Ni Al Ni Al Ni Al Ni Al Ni Al Ni Al Ni Al Ni Al Ni Al Ni Al Ni Al Ni Al Ni Al Ni Al Ni Al Ni Al Ni Al", "substrate_atoms": 132, "positions_from_the_learned_potential_A": [[0.0, 12.1, 7.23], [2.14, 4.45, 7.33], [0.0, 3.01, 7.03], [2.15, 3.03, 9.28], [8.58, 1.51, 9.33], [2.14, 6.08, 9.31], [0.0, 0.0, 11.45], [2.14, 4.55, 11.45], [8.58, 3.03, 11.45], [2.14, 3.03, 13.57], [0.0, 1.52, 13.57], [2.14, 0.0, 13.57], [0.0, 6.07, 15.72], [2.14, 4.55, 15.72], [0.0, 3.03, 15.72], [2.14, 3.03, 17.86], [0.0, 1.52, 17.86], [2.14, 0.0, 17.86], [0.0, 0.0, 20.01], [2.14, 4.55, 20.01], [0.0, 3.03, 20.01], [2.14, 3.03, 22.15], [0.0, 1.52, 22.15], [2.14, 0.0, 22.15], [0.02, 12.13, 24.27], [2.13, 4.55, 24.28], [8.56, 3.04, 24.26], [2.11, 3.01, 26.39], [8.57, 1.49, 26.34], [2.16, 12.12, 26.43], [0.05, 0.03, 28.49], [2.05, 4.46, 28.58], [8.4, 3.08, 28.41], [0.0, 6.03, 7.23], [2.14, 10.52, 7.33], [0.0, 9.08, 7.03], [2.15, 9.09, 9.28], [8.58, 7.57, 9.33], [2.14, 0.01, 9.31], [0.0, 6.07, 11.45], [2.14, 10.61, 11.45], [8.58, 9.1, 11.45], [2.14, 9.1, 13.57], [0.0, 7.58, 13.57], [2.14, 6.07, 13.57], [0.0, 12.13, 15.72], [2.14, 10.62, 15.72], [0.0, 9.1, 15.72], [2.14, 9.1, 17.86], [0.0, 7.58, 17.86], [2.14, 6.07, 17.86], [0.0, 6.07, 20.01], [2.14, 10.62, 20.01], [0.0, 9.1, 20.01], [2.14, 9.1, 22.15], [0.0, 7.58, 22.15], [2.14, 6.07, 22.15], [8.57, 6.07, 24.3], [2.16, 10.61, 24.28], [0.01, 9.11, 24.27], [2.17, 9.1, 26.42], [0.02, 7.57, 26.39], [2.14, 6.03, 26.44], [8.55, 6.09, 28.5], [2.25, 10.73, 28.66], [0.15, 9.11, 28.56], [4.29, 12.1, 7.23], [6.43, 4.45, 7.33], [4.29, 3.01, 7.03], [6.44, 3.03, 9.28], [4.29, 1.51, 9.33], [6.43, 6.08, 9.31], [4.29, 0.0, 11.45], [6.43, 4.55, 11.45], [4.29, 3.03, 11.45], [6.43, 3.03, 13.57], [4.29, 1.52, 13.57], [6.43, 0.0, 13.57], [4.29, 6.07, 15.72], [6.43, 4.55, 15.72], [4.29, 3.03, 15.72], [6.43, 3.03, 17.86], [4.29, 1.52, 17.86], [6.43, 0.0, 17.86], [4.29, 0.0, 20.01], [6.43, 4.55, 20.01], [4.29, 3.03, 20.01], [6.43, 3.03, 22.15], [4.29, 1.52, 22.15], [6.43, 0.0, 22.15], [4.3, 12.13, 24.28], [6.42, 4.56, 24.28], [4.27, 3.04, 24.26], [6.38, 3.04, 26.37], [4.29, 1.51, 26.36], [6.47, 12.11, 26.39], [4.42, 0.04, 28.47], [6.37, 4.64, 28.64], [4.24, 3.07, 28.49], [4.29, 6.03, 7.23], [6.43, 10.52, 7.33], [4.29, 9.08, 7.03], [6.44, 9.09, 9.28], [4.29, 7.57, 9.33], [6.43, 0.01, 9.31], [4.29, 6.07, 11.45], [6.43, 10.61, 11.45], [4.29, 9.1, 11.45], [6.43, 9.1, 13.57], [4.29, 7.58, 13.57], [6.43, 6.07, 13.57], [4.29, 12.13, 15.72], [6.43, 10.62, 15.72], [4.29, 9.1, 15.72], [6.43, 9.1, 17.86], [4.29, 7.58, 17.86], [6.43, 6.07, 17.86], [4.29, 6.07, 20.01], [6.43, 10.62, 20.01], [4.29, 9.1, 20.01], [6.43, 9.1, 22.15], [4.29, 7.58, 22.15], [6.43, 6.07, 22.15], [4.29, 6.07, 24.29], [6.44, 10.6, 24.27], [4.3, 9.1, 24.29], [6.49, 9.09, 26.42], [4.27, 7.56, 26.41], [6.39, 6.07, 26.45], [4.16, 6.09, 28.65], [6.54, 10.57, 28.57], [4.34, 9.17, 28.44], [6.87, 8.25, 40.83], [5.44, 10.28, 40.97], [4.97, 8.93, 38.86], [7.35, 9.6, 38.91], [6.87, 8.25, 36.89], [5.44, 10.28, 36.88], [4.96, 8.95, 34.9], [7.34, 9.57, 34.88], [6.86, 8.24, 32.78], [5.43, 10.27, 32.83], [4.96, 8.8, 30.89], [7.25, 9.68, 30.82], [7.83, 10.95, 40.83], [6.4, 0.84, 40.97], [5.92, 11.62, 38.86], [8.3, 0.17, 38.91], [7.83, 10.95, 36.89], [6.4, 0.84, 36.88], [5.91, 11.62, 34.86], [8.3, 0.17, 34.88], [7.8, 10.89, 32.92], [6.39, 0.87, 32.85], [5.89, 11.71, 30.82], [8.26, 0.17, 31.12], [3.06, 9.6, 40.83], [1.63, 11.63, 40.97], [1.15, 10.27, 38.86], [3.54, 10.95, 38.91], [3.06, 9.6, 36.89], [1.63, 11.62, 36.88], [1.14, 10.26, 34.87], [3.53, 10.95, 34.87], [3.04, 9.58, 32.85], [1.64, 11.61, 32.89], [1.11, 10.3, 30.89], [3.52, 10.9, 30.86], [0.2, 1.51, 40.83], [7.35, 3.54, 40.97], [6.87, 2.19, 38.86], [0.68, 2.86, 38.91], [0.2, 1.51, 36.89], [7.35, 3.54, 36.88], [6.88, 2.2, 34.86], [0.69, 2.89, 34.88], [0.25, 1.56, 32.94], [7.37, 3.54, 32.82], [6.99, 2.2, 30.78], [0.84, 2.78, 30.85], [4.01, 0.17, 40.83], [2.58, 2.19, 40.97], [2.11, 0.84, 38.86], [4.49, 1.51, 38.91], [4.01, 0.17, 36.89], [2.58, 2.19, 36.88], [2.11, 0.85, 34.87], [4.5, 1.52, 34.86], [4.03, 0.14, 32.88], [2.61, 2.17, 32.82], [2.07, 0.67, 30.83], [4.48, 1.54, 30.91], [1.15, 4.21, 40.83], [8.3, 6.23, 40.97], [7.83, 4.88, 38.86], [1.63, 5.56, 38.91], [1.15, 4.21, 36.89], [8.3, 6.23, 36.88], [7.82, 4.9, 34.85], [1.62, 5.55, 34.87], [1.16, 4.22, 32.8], [8.31, 6.23, 32.79], [7.89, 4.87, 30.82], [1.72, 5.61, 30.77], [4.97, 2.86, 40.83], [3.54, 4.89, 40.97], [3.06, 3.54, 38.86], [5.44, 4.21, 38.91], [4.97, 2.86, 36.89], [3.54, 4.88, 36.88], [3.06, 3.52, 34.88], [5.45, 4.21, 34.88], [4.98, 2.9, 32.82], [3.52, 4.86, 32.91], [3.12, 3.59, 30.86], [5.49, 4.29, 30.87], [2.11, 6.91, 40.83], [0.68, 8.93, 40.97], [0.2, 7.58, 38.86], [2.58, 8.25, 38.91], [2.11, 6.91, 36.89], [0.68, 8.93, 36.88], [0.21, 7.56, 34.84], [2.57, 8.25, 34.88], [2.1, 6.9, 32.88], [0.66, 8.91, 32.84], [0.17, 7.62, 30.76], [2.56, 8.24, 30.8], [5.92, 5.56, 40.83], [4.49, 7.58, 40.97], [4.01, 6.23, 38.86], [6.4, 6.91, 38.91], [5.92, 5.56, 36.89], [4.49, 7.58, 36.88], [4.01, 6.23, 34.9], [6.41, 6.92, 34.88], [5.92, 5.58, 32.92], [4.5, 7.62, 32.96], [4.03, 6.29, 31.12], [6.4, 6.81, 30.73]], "relaxed_positions_A": [[0.0, 12.1, 7.23], [2.14, 4.45, 7.33], [0.0, 3.01, 7.03], [2.15, 3.03, 9.28], [8.58, 1.51, 9.33], [2.14, 6.08, 9.31], [0.0, 0.0, 11.45], [2.14, 4.55, 11.45], [8.58, 3.03, 11.45], [2.14, 3.03, 13.57], [0.0, 1.52, 13.57], [2.14, 0.0, 13.57], [0.0, 6.07, 15.72], [2.14, 4.55, 15.72], [0.0, 3.03, 15.72], [2.14, 3.03, 17.86], [0.0, 1.52, 17.86], [2.14, 0.0, 17.86], [0.0, 0.0, 20.01], [2.14, 4.55, 20.01], [0.0, 3.03, 20.01], [2.14, 3.03, 22.15], [0.0, 1.52, 22.15], [2.14, 0.0, 22.15], [0.01, 12.12, 24.28], [2.13, 4.55, 24.29], [8.56, 3.04, 24.27], [2.11, 3.02, 26.41], [8.57, 1.49, 26.36], [2.17, 12.13, 26.45], [0.04, 0.01, 28.51], [2.05, 4.46, 28.6], [8.42, 3.06, 28.44], [0.0, 6.03, 7.23], [2.14, 10.52, 7.33], [0.0, 9.08, 7.03], [2.15, 9.09, 9.28], [8.58, 7.57, 9.33], [2.14, 0.01, 9.31], [0.0, 6.07, 11.45], [2.14, 10.61, 11.45], [8.58, 9.1, 11.45], [2.14, 9.1, 13.57], [0.0, 7.58, 13.57], [2.14, 6.07, 13.57], [0.0, 12.13, 15.72], [2.14, 10.62, 15.72], [0.0, 9.1, 15.72], [2.14, 9.1, 17.86], [0.0, 7.58, 17.86], [2.14, 6.07, 17.86], [0.0, 6.07, 20.01], [2.14, 10.62, 20.01], [0.0, 9.1, 20.01], [2.14, 9.1, 22.15], [0.0, 7.58, 22.15], [2.14, 6.07, 22.15], [8.57, 6.06, 24.31], [2.16, 10.61, 24.29], [0.02, 9.1, 24.29], [2.17, 9.11, 26.44], [0.03, 7.57, 26.41], [2.15, 6.04, 26.46], [8.55, 6.08, 28.54], [2.25, 10.7, 28.67], [0.13, 9.11, 28.58], [4.29, 12.1, 7.23], [6.43, 4.45, 7.33], [4.29, 3.01, 7.03], [6.44, 3.03, 9.28], [4.29, 1.51, 9.33], [6.43, 6.08, 9.31], [4.29, 0.0, 11.45], [6.43, 4.55, 11.45], [4.29, 3.03, 11.45], [6.43, 3.03, 13.57], [4.29, 1.52, 13.57], [6.43, 0.0, 13.57], [4.29, 6.07, 15.72], [6.43, 4.55, 15.72], [4.29, 3.03, 15.72], [6.43, 3.03, 17.86], [4.29, 1.52, 17.86], [6.43, 0.0, 17.86], [4.29, 0.0, 20.01], [6.43, 4.55, 20.01], [4.29, 3.03, 20.01], [6.43, 3.03, 22.15], [4.29, 1.52, 22.15], [6.43, 0.0, 22.15], [4.29, 12.12, 24.29], [6.42, 4.56, 24.29], [4.27, 3.04, 24.27], [6.39, 3.04, 26.39], [4.29, 1.51, 26.38], [6.46, 12.12, 26.4], [4.42, 0.02, 28.51], [6.38, 4.62, 28.65], [4.24, 3.06, 28.51], [4.29, 6.03, 7.23], [6.43, 10.52, 7.33], [4.29, 9.08, 7.03], [6.44, 9.09, 9.28], [4.29, 7.57, 9.33], [6.43, 0.01, 9.31], [4.29, 6.07, 11.45], [6.43, 10.61, 11.45], [4.29, 9.1, 11.45], [6.43, 9.1, 13.57], [4.29, 7.58, 13.57], [6.43, 6.07, 13.57], [4.29, 12.13, 15.72], [6.43, 10.62, 15.72], [4.29, 9.1, 15.72], [6.43, 9.1, 17.86], [4.29, 7.58, 17.86], [6.43, 6.07, 17.86], [4.29, 6.07, 20.01], [6.43, 10.62, 20.01], [4.29, 9.1, 20.01], [6.43, 9.1, 22.15], [4.29, 7.58, 22.15], [6.43, 6.07, 22.15], [4.28, 6.06, 24.3], [6.44, 10.6, 24.28], [4.3, 9.09, 24.3], [6.48, 9.09, 26.42], [4.27, 7.56, 26.42], [6.4, 6.08, 26.46], [4.18, 6.06, 28.69], [6.52, 10.57, 28.57], [4.34, 9.15, 28.47], [6.87, 8.26, 40.89], [5.44, 10.29, 41.02], [4.97, 8.94, 38.91], [7.35, 9.61, 38.97], [6.87, 8.26, 36.94], [5.44, 10.28, 36.93], [4.96, 8.96, 34.96], [7.34, 9.58, 34.92], [6.86, 8.22, 32.78], [5.43, 10.27, 32.88], [4.95, 8.81, 30.91], [7.25, 9.68, 30.84], [7.83, 10.96, 40.89], [6.4, 0.85, 41.02], [5.92, 11.63, 38.91], [8.3, 0.17, 38.97], [7.83, 10.96, 36.94], [6.4, 0.85, 36.93], [5.92, 11.62, 34.91], [8.3, 0.18, 34.92], [7.8, 10.89, 32.94], [6.39, 0.88, 32.89], [5.88, 11.7, 30.86], [8.26, 0.17, 31.15], [3.06, 9.61, 40.89], [1.63, 11.63, 41.02], [1.15, 10.28, 38.91], [3.54, 10.96, 38.97], [3.06, 9.61, 36.94], [1.63, 11.63, 36.93], [1.13, 10.28, 34.92], [3.53, 10.96, 34.92], [3.04, 9.59, 32.86], [1.64, 11.62, 32.93], [1.09, 10.3, 30.92], [3.51, 10.88, 30.88], [0.2, 1.52, 40.89], [7.35, 3.55, 41.02], [6.87, 2.2, 38.91], [0.68, 2.87, 38.97], [0.2, 1.52, 36.94], [7.35, 3.54, 36.93], [6.87, 2.21, 34.91], [0.68, 2.9, 34.92], [0.26, 1.57, 32.96], [7.37, 3.55, 32.86], [7.02, 2.22, 30.8], [0.87, 2.8, 30.89], [4.01, 0.18, 40.89], [2.58, 2.2, 41.02], [2.11, 0.85, 38.91], [4.49, 1.52, 38.97], [4.01, 0.17, 36.94], [2.58, 2.2, 36.93], [2.11, 0.87, 34.91], [4.5, 1.52, 34.9], [4.02, 0.14, 32.87], [2.63, 2.18, 32.85], [2.06, 0.65, 30.85], [4.5, 1.55, 30.93], [1.15, 4.22, 40.89], [8.3, 6.24, 41.02], [7.83, 4.89, 38.91], [1.63, 5.57, 38.97], [1.15, 4.22, 36.94], [8.3, 6.24, 36.93], [7.82, 4.91, 34.91], [1.62, 5.56, 34.91], [1.15, 4.23, 32.84], [8.3, 6.23, 32.82], [7.91, 4.85, 30.83], [1.72, 5.62, 30.8], [4.97, 2.87, 40.89], [3.54, 4.89, 41.02], [3.06, 3.54, 38.91], [5.44, 4.22, 38.97], [4.97, 2.87, 36.94], [3.54, 4.89, 36.93], [3.05, 3.53, 34.94], [5.44, 4.21, 34.92], [4.99, 2.92, 32.85], [3.52, 4.87, 32.95], [3.15, 3.63, 30.86], [5.51, 4.29, 30.9], [2.11, 6.91, 40.89], [0.68, 8.94, 41.02], [0.2, 7.59, 38.91], [2.58, 8.26, 38.97], [2.11, 6.91, 36.94], [0.68, 8.94, 36.93], [0.21, 7.56, 34.89], [2.57, 8.27, 34.92], [2.1, 6.91, 32.9], [0.65, 8.92, 32.88], [0.16, 7.63, 30.79], [2.54, 8.25, 30.85], [5.92, 5.57, 40.89], [4.49, 7.59, 41.02], [4.01, 6.24, 38.91], [6.4, 6.91, 38.97], [5.92, 5.57, 36.94], [4.49, 7.59, 36.93], [4.02, 6.23, 34.95], [6.41, 6.93, 34.92], [5.91, 5.6, 32.95], [4.49, 7.63, 33.0], [4.04, 6.31, 31.15], [6.42, 6.8, 30.75]], "largest_force_eV_per_A": 0.018}, "run_times": ["structure search with the learned potential PET-MAD and D3 (240 atoms): 285 s on 16 vCPUs (AMD EPYC).", "r²SCAN+rVV10 potentials and edges of a bulk crystal in our DFT code (3 atoms): 5 s on 16 vCPUs (AMD EPYC).", "HSE06 band edges of a bulk crystal in our DFT code (3 atoms): 17 s on 16 vCPUs (AMD EPYC).", "r²SCAN+rVV10 relaxation of a slab in our DFT code, 3 runs (108 to 240 atoms): 179 to 1,091 s each on 16 vCPUs (Intel Xeon).", "r²SCAN+rVV10 single point of a slab in our DFT code (240 atoms): 499 s on 60 vCPUs (AMD EPYC).", "r²SCAN+rVV10 single point of a slab in our DFT code, 2 runs (108 to 132 atoms): 128 to 368 s each on 16 vCPUs (Intel Xeon)."]}